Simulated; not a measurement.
{"material": "Pa-3 SrN₂O₆(111) on Fm-3m Li₂Se(111)", "family": "junctions of semiconductors and insulators", "design": {"substrate": "Li2Se", "film": "SrN2O6", "fit": 1}, "method": "One abrupt interface between two stoichiometric slabs in vacuum, at 0 K, with the film strained to the substrate. Indices are on the axes of each space group's standard setting. Each crystal was relaxed beforehand in r²SCAN+rVV10 in VASP. The learned potential PET-MAD ranked its faces and endings, and with D3 chose the arrangement, and but for magnetic metals and some other magnets set the film's thinning and inner displacements and each slab's far face, which DFT holds as they are. r²SCAN+rVV10 in our DFT code (PAW, 480 eV, dipole correction) relaxed up to 6 Å on each side of the interface, and the same atoms of each slab alone, for up to three pairs of endings. The values are those of the pair with the highest work of separation less the cost of its two cuts, which is the potential's less what the bare slabs gain in DFT. Band edges are those of the unstrained bulk crystals in HSE06, plus any spin–orbit shift from r²SCAN in VASP, lined up by the atoms' potentials in each slab's middle, and followed to the interface along any field there.", "check_against_measurements": {"summary": "The valence offsets were compared with published measurements on 103 pairs, whatever face was measured, and the conduction offsets on 40, many of them derived from measured gaps. They were 0.91 and 0.93 eV off (root mean square). Half of the valence offsets were within 0.38 eV, but 19 missed by over 1 eV, and the worst by 3.9 eV. Sorted afterwards, those with a face that is said to be made neutral by a partly filled plane, or with a warning of a field, did no better than predicting no change, and those with a gap of over 6 eV were about 1.2 eV off. The work and the dipole are unchecked. About a fifth of the library was added after this comparison: most of its magnets, ordered alloys and semimetals, every crystal of over 24 atoms, and those with Pr, Nd or a noble gas.", "properties": {"valence offset": {"bar": "missed, with a mean error in a change of 0.92 eV, against a bar of 0.35 and 1.76 for predicting no change", "least_change_taken_as_resolved": "0.95 eV"}, "conduction offset": {"bar": "missed, with a mean error in a change of 0.70 eV, against a bar of 0.35 and 1.42 for predicting no change", "least_change_taken_as_resolved": "0.95 eV"}}}, "known_limit": "Our DFT code often warns that a k-mesh, which is shifted off Γ, lacks the crystal's symmetry. For 107 bulk crystals with that warning, the HSE06 gaps were within 0.1 eV of VASP's. Its effect on the slabs is untested.", "warnings": ["Only those faces of SrN₂O₆ that have small cells were tried, so it may have one of lower energy.", "Nothing tests how far the two crystals would react in time, or whether this interface could be grown. Other faces, endings or oxygen contents can give very different values."], "substrate": {"formula": "Li2Se", "space_group": "Fm-3m", "lattice_lengths_A": [5.954, 5.954, 5.954], "face": "(111)", "cells_in_the_ending": 1, "outer_planes_before_relaxing": "Li, Se at 0.9 Å, Li at 1.7 Å", "on_the_relaxed_bare_face": "each element's outermost atom lies at a depth of 0.0 Å for Li and 0.7 Å for Se", "hse06_gap_eV": 3.68, "r2scan_rvv10_gap_without_spin_orbit_coupling_eV": 3.4, "spin_orbit_coupling_included": true, "bare_ionisation_energy_eV": 4.9, "bare_electron_affinity_eV": 1.22}, "film": {"formula": "SrN2O6", "space_group": "Pa-3", "lattice_lengths_A": [7.684, 7.684, 7.684], "face": "(111)", "cells_in_the_ending": 1, "outer_planes_before_relaxing": "O₆, N₃ at 0.6 Å, NO₆ at 1.9 Å, Sr₄NO₃ at 2.2 Å", "on_the_relaxed_bare_face": "each element's outermost atom lies at a depth of 0.0 Å for O, 0.6 Å for N and 1.9 Å for Sr", "note": "The lattice lengths are the unstrained crystal's, and the bare levels the strained film's.", "hse06_gap_eV": 5.78, "r2scan_rvv10_gap_without_spin_orbit_coupling_eV": 4.31, "spin_orbit_coupling_included": true, "bare_ionisation_energy_eV": 9.73, "bare_electron_affinity_eV": 3.95}, "fit": "1 cell of SrN₂O₆(111) on 7 of Li₂Se(111), with [10-1] along [2-31], in 107.4 Å² and 306 atoms; the film is strained by +2.5% and +2.5% in the plane and −1.2% along its normal", "values": {"valence_offset_eV": -4.68, "conduction_offset_eV": -2.58, "work_of_separation_J_per_m2": 0.25, "shortest_distance_across_A": 1.98, "interface_dipole_eV": 0.14, "alignment": "staggered (type II), with the lower conduction edge in SrN₂O₆ and the higher valence edge in Li₂Se"}, "standard_errors": {}, "definitions": {"valence_offset_eV": "The film's valence edge less the substrate's.", "conduction_offset_eV": "The film's conduction edge less the substrate's.", "work_of_separation_J_per_m2": "The energy to part the interface into two relaxed slabs, with the film still strained.", "shortest_distance_across_A": "The shortest distance between an atom of the substrate and one of the film.", "interface_dipole_eV": "How far joining raises the film's levels against the substrate's, from where a common vacuum level puts them."}, "search": ["the learned potential PET-MAD, with D3's dispersion, relaxed 32 placings, and has a work of separation of 0.47 J/m² for this one", "Li₂Se ends, before relaxing and in one cell of its face, in Li, Se at 0.9 Å, Li at 1.7 Å", "SrN₂O₆ ends, before relaxing and in one cell of its face, in O₆, N₃ at 0.6 Å, NO₆ at 1.9 Å, Sr₄NO₃ at 2.2 Å"], "other_endings": [], "bonding": "shortest distance across 1.98 Å (O–Li, the film's atom first); contacts within 1.17 times their covalent radii and 0.7 Å of both atoms' shortest: O–Li 2.8 per nm² at 1.98–2.07 Å", "structure": {"cell_A": [[-2.105, 10.938, 0.0], [-8.42, -7.292, 0.0], [0.0, 0.0, 56.0]], "symbols": "Li Se Li Li Se Li Li Se Li Li Se Li Li Se Li Li Se Li Li Se Li Li Se Li Li Se Li Li Se Li Li Se Li Li Se Li Li Se Li Li Se Li Li Se Li Li Se Li Li Se Li Li Se Li Li Se Li Li Se Li Li Se Li Li Se Li Li Se Li Li Se Li Li Se Li Li Se Li Li Se Li Li Se Li Li Se Li Li Se Li Li Se Li Li Se Li Li Se Li Li Se Li Li Se Li Li Se Li Li Se Li Li Se Li Li Se Li Li Se Li Li Se Li Li Se Li O O O O O O N N N O O O N O O O Sr Sr Sr Sr O O O N O O O N N N O O O O O O O O O O O O N N N O O O N O O O Sr Sr Sr Sr O O O N O O O N N N O O O O O O O O O O O O N N N O O O N O O O Sr Sr Sr Sr O O O N O O O N N N O O O O O O O O O O O O N N N O O O N O O O Sr Sr Sr Sr O O O N O O O N N N O O O O O O O O O O O O N N N O O O N O O O Sr Sr Sr Sr O O O N O O O N N N O O O O O O", "substrate_atoms": 126, "positions_from_the_learned_potential_A": [[-6.31, -3.64, 6.85], [-4.21, -2.43, 7.52], [-6.31, -1.21, 8.42], [-4.21, -2.43, 10.11], [-6.32, -1.22, 10.98], [-6.32, -3.65, 11.82], [-6.32, -1.22, 13.54], [-6.32, -3.65, 14.4], [-4.21, -2.43, 15.26], [-6.32, -3.65, 16.98], [-4.21, -2.43, 17.84], [-6.32, -1.22, 18.7], [-4.21, -2.43, 20.41], [-6.33, -1.22, 21.22], [-6.31, -3.65, 22.14], [-6.36, -1.2, 23.82], [-6.3, -3.66, 24.67], [-4.21, -2.42, 25.28], [-8.42, 0.0, 6.85], [-6.31, 1.22, 7.52], [-8.42, 2.44, 8.42], [-6.32, 1.21, 10.11], [-8.42, 2.43, 10.98], [-8.42, -0.0, 11.82], [-8.42, 2.43, 13.54], [-8.42, -0.0, 14.4], [-6.32, 1.22, 15.26], [-8.42, -0.0, 16.98], [-6.32, 1.22, 17.84], [-8.42, 2.43, 18.7], [-6.32, 1.22, 20.41], [-8.42, 2.43, 21.22], [-8.45, 0.0, 22.16], [-8.43, 2.39, 23.86], [-8.48, 0.04, 24.69], [-6.3, 0.98, 25.7], [-4.21, 0.0, 6.85], [-2.1, 1.22, 7.52], [-4.21, 2.44, 8.42], [-2.11, 1.21, 10.11], [-4.21, 2.43, 10.98], [-4.21, -0.0, 11.82], [-4.21, 2.43, 13.54], [-4.21, -0.0, 14.4], [-2.1, 1.22, 15.26], [-4.21, -0.0, 16.98], [-2.1, 1.22, 17.84], [-4.21, 2.43, 18.7], [-2.1, 1.22, 20.41], [-4.2, 2.44, 21.24], [-4.21, 0.0, 22.09], [-4.2, 2.4, 23.92], [-4.22, -0.05, 24.56], [-2.15, 1.03, 25.67], [-6.31, 3.65, 6.85], [-4.21, 4.86, 7.52], [-6.31, 6.08, 8.42], [-4.21, 4.86, 10.11], [-6.32, 6.08, 10.98], [-6.32, 3.65, 11.82], [-6.32, 6.08, 13.54], [-6.32, 3.65, 14.4], [-4.21, 4.86, 15.26], [-6.32, 3.65, 16.98], [-4.21, 4.86, 17.84], [-6.32, 6.08, 18.7], [-4.21, 4.86, 20.41], [-6.31, 6.07, 21.25], [-6.31, 3.62, 22.17], [-6.27, 6.03, 23.88], [-6.34, 3.57, 24.69], [-4.23, 4.75, 25.63], [-10.52, 3.65, 6.85], [-8.42, 4.86, 7.52], [-8.42, -4.86, 8.42], [-8.42, 4.86, 10.11], [-8.42, -4.86, 10.98], [0.0, 0.0, 11.82], [-8.42, -4.86, 13.54], [0.0, 0.0, 14.4], [-8.42, 4.86, 15.26], [0.0, 0.0, 16.98], [-8.42, 4.86, 17.84], [-8.42, -4.86, 18.7], [-8.42, 4.86, 20.41], [-8.43, -4.85, 21.23], [-8.41, -7.27, 22.09], [-8.46, -4.82, 23.88], [-8.41, -7.24, 24.57], [-8.42, 4.84, 25.26], [-2.1, 3.65, 6.85], [-8.42, -2.43, 7.52], [-2.1, 6.08, 8.42], [-8.42, -2.43, 10.11], [-2.11, 6.08, 10.98], [-2.1, 3.65, 11.82], [-2.1, 6.08, 13.54], [-2.1, 3.65, 14.4], [-8.42, -2.43, 15.26], [-2.1, 3.65, 16.98], [-8.42, -2.43, 17.84], [-2.1, 6.08, 18.7], [-8.42, -2.43, 20.41], [-2.11, 6.07, 21.25], [-2.11, 3.65, 22.22], [-2.11, 6.06, 23.96], [-2.08, 3.63, 24.78], [-8.31, -2.32, 25.64], [-4.21, 7.29, 6.85], [-2.1, 8.51, 7.52], [-2.1, -1.21, 8.42], [-2.11, 8.51, 10.11], [-2.11, -1.22, 10.98], [-4.21, 7.29, 11.82], [-2.1, -1.22, 13.54], [-4.21, 7.29, 14.4], [-2.1, 8.51, 15.26], [-4.21, 7.29, 16.98], [-2.1, 8.51, 17.84], [-2.1, -1.22, 18.7], [-2.1, 8.51, 20.41], [-2.1, -1.23, 21.22], [-4.2, 7.28, 22.19], [-2.07, -1.21, 23.81], [-4.21, 7.28, 24.75], [-2.21, 8.68, 25.66], [-1.36, 2.45, 49.09], [-3.63, -3.08, 49.09], [-7.32, 1.7, 49.1], [-3.67, 7.19, 49.14], [-8.91, 0.21, 49.15], [-1.82, 4.58, 49.15], [-4.69, 7.48, 48.52], [-8.15, 0.97, 48.53], [-1.55, 3.55, 48.53], [-8.22, 1.01, 47.26], [-1.48, 3.59, 47.25], [-4.7, 7.4, 47.25], [-4.09, 0.35, 47.37], [-3.13, -0.45, 47.36], [-5.26, -0.09, 47.36], [-3.88, 1.58, 47.36], [-1.98, 6.41, 47.24], [-0.94, 1.05, 47.0], [-5.06, -2.73, 47.0], [-6.27, 2.72, 47.0], [-6.95, -4.73, 47.33], [-7.06, 5.36, 47.3], [-8.79, 4.06, 47.31], [-8.3, 5.21, 47.32], [-4.23, 4.53, 46.87], [-2.5, 9.32, 46.87], [-7.64, -1.86, 46.87], [-7.85, -2.19, 45.68], [-4.4, 4.87, 45.68], [-2.12, 9.3, 45.68], [-8.93, -1.92, 45.12], [-3.63, 5.67, 45.12], [-1.82, 8.22, 45.13], [-2.03, 10.37, 45.03], [-6.96, -2.81, 45.03], [-5.38, 4.4, 45.03], [-6.1, 7.33, 44.76], [-7.55, 2.22, 44.78], [-0.74, 2.4, 44.77], [-5.54, 1.4, 44.74], [-2.45, 1.08, 44.74], [-4.28, -1.45, 44.72], [-6.63, 1.62, 44.16], [-1.71, 1.91, 44.16], [-3.94, -2.51, 44.16], [-1.93, 2.25, 42.99], [-3.53, -2.48, 42.99], [-6.82, 1.26, 42.99], [-8.31, 5.2, 42.84], [-7.49, 4.24, 42.83], [-7.44, -5.96, 42.83], [-5.77, -4.56, 42.83], [-4.09, 0.34, 42.69], [-5.14, 5.81, 42.69], [-9.36, 2.16, 42.69], [-8.3, -3.31, 42.69], [-2.79, 7.39, 42.53], [-9.17, -0.66, 42.53], [-2.42, 5.23, 42.53], [-1.99, 6.42, 42.53], [-6.25, -1.56, 42.39], [-4.66, 3.16, 42.39], [-1.36, -0.58, 42.39], [-1.58, -0.94, 41.21], [-6.46, -1.19, 41.21], [-4.24, 3.16, 41.21], [-2.69, -0.7, 40.66], [-5.7, -0.36, 40.66], [-3.9, 2.08, 40.65], [-4.15, 4.25, 40.57], [-2.79, 9.38, 40.57], [-7.44, -1.66, 40.57], [-8.25, 1.29, 40.43], [-1.19, 3.46, 40.43], [-4.95, 7.21, 40.42], [-7.61, -4.7, 40.34], [-6.7, 5.9, 40.34], [-8.5, 3.46, 40.34], [-8.72, -4.45, 39.79], [-5.93, 6.74, 39.79], [-8.16, 2.37, 39.79], [-6.14, 7.11, 38.61], [-7.74, 2.38, 38.6], [-0.5, 2.47, 38.61], [-1.99, 6.41, 38.45], [-1.17, 5.45, 38.45], [-3.23, 6.19, 38.45], [-1.56, 7.6, 38.45], [-8.3, 5.2, 38.31], [-7.25, -0.27, 38.3], [-3.04, 3.38, 38.31], [-4.09, 8.85, 38.31], [-4.9, 1.31, 38.15], [-2.85, 0.55, 38.15], [-4.52, -0.84, 38.15], [-4.09, 0.34, 38.15], [-2.04, 10.59, 38.01], [-6.77, -2.92, 38.01], [-5.57, 4.29, 38.01], [-5.79, 3.92, 36.83], [-0.15, 0.02, 36.83], [-6.34, -2.92, 36.83], [-6.9, 4.16, 36.28], [-7.8, -6.43, 36.27], [-6.0, -4.0, 36.27], [-6.25, -1.83, 36.19], [-4.89, 3.3, 36.19], [-1.13, -0.44, 36.19], [-1.94, 2.5, 36.04], [-3.3, -2.62, 36.04], [-7.05, 1.13, 36.04], [-3.4, 7.45, 35.96], [-8.8, -0.17, 35.96], [-2.18, 4.67, 35.95], [-4.51, 7.71, 35.41], [-8.04, 0.66, 35.4], [-1.84, 3.59, 35.4], [-8.25, 1.03, 34.22], [-1.42, 3.59, 34.22], [-4.71, 7.33, 34.23], [-4.1, 0.34, 34.07], [-3.28, -0.62, 34.07], [-5.34, 0.11, 34.07], [-3.66, 1.52, 34.07], [-1.99, 6.42, 33.93], [-0.93, 0.95, 33.92], [-5.15, -2.7, 33.92], [-6.19, 2.77, 33.92], [-7.0, -4.77, 33.76], [-7.06, 5.41, 33.76], [-8.73, 4.02, 33.77], [-8.3, 5.2, 33.76], [-4.15, 4.51, 33.63], [-2.56, 9.24, 33.63], [-7.68, -1.79, 33.63], [-7.84, -2.14, 32.45], [-4.37, 4.85, 32.46], [-2.17, 9.27, 32.46], [-8.93, -1.93, 31.86], [-3.63, 5.68, 31.87], [-1.79, 8.21, 31.88], [-2.13, 10.36, 31.83], [-6.9, -2.7, 31.82], [-5.35, 4.36, 31.84], [-6.16, 7.41, 31.5], [-7.51, 2.33, 31.54], [-0.67, 2.3, 31.49], [-5.54, 1.43, 31.47], [-2.47, 1.1, 31.4], [-4.29, -1.38, 31.37], [-6.61, 1.72, 30.91], [-1.65, 1.87, 30.85], [-3.99, -2.47, 30.84], [-1.82, 2.21, 29.66], [-3.61, -2.51, 29.64], [-6.82, 1.38, 29.71], [-8.3, 5.18, 29.13], [-7.52, 4.2, 29.14], [-7.44, -5.94, 29.07], [-5.74, -4.59, 29.19], [-4.13, 0.41, 29.43], [-5.16, 5.77, 29.7], [-9.39, 2.19, 29.7], [-8.2, -3.29, 29.68], [-2.99, 7.11, 29.19], [-9.25, -0.34, 29.2], [-2.05, 5.16, 29.17], [-1.96, 6.4, 29.18], [-6.29, -1.46, 29.19], [-4.56, 3.21, 29.36], [-1.38, -0.66, 29.32], [-1.35, -0.75, 28.07], [-6.65, -1.22, 28.01], [-4.42, 3.27, 28.11], [-2.26, -0.21, 27.4], [-6.11, -0.27, 27.4], [-4.22, 2.23, 27.46], [-4.52, 4.39, 27.56], [-2.51, 9.56, 27.53], [-7.52, -1.95, 27.48]], "relaxed_positions_A": [[-6.31, -3.64, 6.85], [-4.21, -2.43, 7.52], [-6.31, -1.21, 8.42], [-4.21, -2.43, 10.11], [-6.32, -1.22, 10.98], [-6.32, -3.65, 11.82], [-6.32, -1.22, 13.54], [-6.32, -3.65, 14.4], [-4.21, -2.43, 15.26], [-6.32, -3.65, 16.98], [-4.21, -2.43, 17.84], [-6.32, -1.22, 18.7], [-4.21, -2.43, 20.41], [-6.33, -1.21, 21.27], [-6.3, -3.64, 22.16], [-6.35, -1.17, 23.81], [-6.28, -3.62, 24.78], [-4.18, -2.37, 25.33], [-8.42, 0.0, 6.85], [-6.31, 1.22, 7.52], [-8.42, 2.44, 8.42], [-6.32, 1.21, 10.11], [-8.42, 2.43, 10.98], [-8.42, 0.0, 11.82], [-8.42, 2.43, 13.54], [-8.42, 0.0, 14.4], [-6.32, 1.22, 15.26], [-8.42, 0.0, 16.98], [-6.32, 1.22, 17.84], [-8.42, 2.43, 18.7], [-6.32, 1.22, 20.41], [-8.42, 2.44, 21.27], [-8.45, 0.02, 22.17], [-8.45, 2.42, 23.85], [-8.49, 0.08, 24.77], [-6.3, 1.08, 25.56], [-4.21, 0.0, 6.85], [-2.1, 1.22, 7.52], [-4.21, 2.44, 8.42], [-2.11, 1.21, 10.11], [-4.21, 2.43, 10.98], [-4.21, 0.0, 11.82], [-4.21, 2.43, 13.54], [-4.21, 0.0, 14.4], [-2.1, 1.22, 15.26], [-4.21, 0.0, 16.98], [-2.1, 1.22, 17.84], [-4.21, 2.43, 18.7], [-2.1, 1.22, 20.41], [-4.2, 2.45, 21.28], [-4.21, 0.01, 22.09], [-4.22, 2.44, 23.85], [-4.21, 0.01, 24.61], [-2.16, 1.21, 25.43], [-6.31, 3.65, 6.85], [-4.21, 4.86, 7.52], [-6.31, 6.08, 8.42], [-4.21, 4.86, 10.11], [-6.32, 6.08, 10.98], [-6.32, 3.65, 11.82], [-6.32, 6.08, 13.54], [-6.32, 3.65, 14.4], [-4.21, 4.86, 15.26], [-6.32, 3.65, 16.98], [-4.21, 4.86, 17.84], [-6.32, 6.08, 18.7], [-4.21, 4.86, 20.41], [-6.31, 6.08, 21.3], [-6.33, 3.63, 22.17], [-6.27, 6.05, 23.89], [-6.35, 3.6, 24.78], [-4.2, 4.76, 25.56], [-10.52, 3.65, 6.85], [-8.42, 4.86, 7.52], [-8.42, -4.86, 8.42], [-8.42, 4.86, 10.11], [-8.42, -4.86, 10.98], [0.0, 0.0, 11.82], [-8.42, -4.86, 13.54], [0.0, 0.0, 14.4], [-8.42, 4.86, 15.26], [0.0, 0.0, 16.98], [-8.42, 4.86, 17.84], [-8.42, -4.86, 18.7], [-8.42, 4.86, 20.41], [-8.42, -4.84, 21.28], [-8.42, -7.26, 22.13], [-8.43, -4.78, 23.87], [-8.43, -7.21, 24.7], [-8.42, 4.88, 25.26], [-2.1, 3.65, 6.85], [-8.42, -2.43, 7.52], [-2.1, 6.08, 8.42], [-8.42, -2.43, 10.11], [-2.11, 6.08, 10.98], [-2.1, 3.65, 11.82], [-2.1, 6.08, 13.54], [-2.1, 3.65, 14.4], [-8.42, -2.43, 15.26], [-2.1, 3.65, 16.98], [-8.42, -2.43, 17.84], [-2.1, 6.08, 18.7], [-8.42, -2.43, 20.41], [-2.11, 6.08, 21.3], [-2.1, 3.66, 22.19], [-2.11, 6.1, 23.93], [-2.04, 3.68, 24.83], [-8.32, -2.28, 25.56], [-4.21, 7.29, 6.85], [-2.1, 8.51, 7.52], [-2.1, -1.21, 8.42], [-2.11, 8.51, 10.11], [-2.11, -1.22, 10.98], [-4.21, 7.29, 11.82], [-2.1, -1.22, 13.54], [-4.21, 7.29, 14.4], [-2.1, 8.51, 15.26], [-4.21, 7.29, 16.98], [-2.1, 8.51, 17.84], [-2.1, -1.22, 18.7], [-2.1, 8.51, 20.41], [-2.1, -1.22, 21.27], [-4.21, 7.29, 22.19], [-2.09, -1.2, 23.82], [-4.23, 7.27, 24.85], [-2.22, 8.64, 25.6], [-1.35, 2.45, 48.95], [-3.62, -3.09, 48.95], [-7.31, 1.7, 48.96], [-3.66, 7.19, 49.0], [-8.91, 0.21, 49.01], [-1.81, 4.57, 49.01], [-4.69, 7.48, 48.38], [-8.15, 0.96, 48.39], [-1.55, 3.54, 48.38], [-8.21, 1.01, 47.12], [-1.48, 3.59, 47.11], [-4.69, 7.4, 47.11], [-4.09, 0.34, 47.23], [-3.12, -0.45, 47.21], [-5.26, -0.09, 47.22], [-3.88, 1.58, 47.22], [-1.98, 6.41, 47.09], [-0.94, 1.05, 46.86], [-5.05, -2.73, 46.85], [-6.27, 2.72, 46.86], [-6.94, -4.73, 47.19], [-7.06, 5.36, 47.16], [-8.79, 4.05, 47.17], [-8.3, 5.2, 47.18], [-4.22, 4.53, 46.72], [-2.5, 9.32, 46.73], [-7.64, -1.86, 46.73], [-7.84, -2.19, 45.54], [-4.4, 4.87, 45.54], [-2.11, 9.3, 45.54], [-8.93, -1.92, 44.98], [-3.62, 5.67, 44.97], [-1.82, 8.21, 44.99], [-2.02, 10.37, 44.89], [-6.95, -2.81, 44.89], [-5.37, 4.39, 44.89], [-6.1, 7.33, 44.62], [-7.54, 2.22, 44.63], [-0.73, 2.4, 44.63], [-5.54, 1.4, 44.6], [-2.44, 1.08, 44.59], [-4.27, -1.45, 44.58], [-6.63, 1.62, 44.02], [-1.71, 1.91, 44.02], [-3.94, -2.51, 44.02], [-1.93, 2.24, 42.85], [-3.52, -2.49, 42.85], [-6.81, 1.26, 42.85], [-8.3, 5.2, 42.69], [-7.49, 4.24, 42.69], [-7.44, -5.96, 42.69], [-5.77, -4.56, 42.69], [-4.09, 0.34, 42.55], [-5.14, 5.81, 42.55], [-9.35, 2.16, 42.55], [-8.3, -3.31, 42.55], [-2.79, 7.38, 42.39], [-9.16, -0.67, 42.39], [-2.42, 5.23, 42.39], [-1.99, 6.41, 42.39], [-6.25, -1.57, 42.25], [-4.66, 3.16, 42.25], [-1.36, -0.58, 42.25], [-1.57, -0.95, 41.07], [-6.46, -1.2, 41.07], [-4.23, 3.16, 41.07], [-2.68, -0.71, 40.52], [-5.69, -0.36, 40.51], [-3.89, 2.08, 40.51], [-4.14, 4.24, 40.43], [-2.78, 9.38, 40.43], [-7.44, -1.66, 40.43], [-8.25, 1.29, 40.28], [-1.19, 3.46, 40.29], [-4.94, 7.21, 40.28], [-7.6, -4.7, 40.2], [-6.69, 5.9, 40.2], [-8.49, 3.45, 40.2], [-8.71, -4.45, 39.65], [-5.93, 6.74, 39.64], [-8.16, 2.37, 39.64], [-6.14, 7.11, 38.46], [-7.73, 2.37, 38.46], [-0.5, 2.47, 38.47], [-1.99, 6.41, 38.31], [-1.17, 5.45, 38.31], [-3.23, 6.19, 38.31], [-1.56, 7.6, 38.31], [-8.3, 5.2, 38.17], [-7.24, -0.27, 38.16], [-3.04, 3.38, 38.17], [-4.09, 8.84, 38.16], [-4.9, 1.31, 38.01], [-2.85, 0.55, 38.01], [-4.52, -0.85, 38.01], [-4.09, 0.34, 38.0], [-2.04, 10.59, 37.87], [-6.76, -2.92, 37.87], [-5.57, 4.28, 37.87], [-5.78, 3.91, 36.69], [-0.14, 0.02, 36.69], [-6.34, -2.92, 36.69], [-6.89, 4.16, 36.13], [-7.8, -6.44, 36.13], [-6.0, -4.0, 36.13], [-6.25, -1.83, 36.05], [-4.89, 3.3, 36.05], [-1.12, -0.44, 36.05], [-1.93, 2.5, 35.9], [-3.29, -2.62, 35.9], [-7.05, 1.13, 35.9], [-3.39, 7.45, 35.82], [-8.8, -0.18, 35.82], [-2.18, 4.67, 35.81], [-4.5, 7.7, 35.27], [-8.03, 0.66, 35.26], [-1.84, 3.59, 35.26], [-8.25, 1.03, 34.08], [-1.42, 3.59, 34.08], [-4.71, 7.33, 34.08], [-4.09, 0.33, 33.93], [-3.28, -0.63, 33.92], [-5.33, 0.11, 33.92], [-3.66, 1.52, 33.92], [-1.98, 6.42, 33.78], [-0.93, 0.95, 33.78], [-5.14, -2.7, 33.78], [-6.19, 2.77, 33.78], [-7.0, -4.77, 33.62], [-7.06, 5.41, 33.62], [-8.73, 4.01, 33.62], [-8.3, 5.2, 33.62], [-4.14, 4.51, 33.49], [-2.55, 9.23, 33.48], [-7.67, -1.79, 33.49], [-7.87, -2.2, 32.32], [-4.38, 4.88, 32.32], [-2.1, 9.26, 32.32], [-8.99, -2.02, 31.77], [-3.65, 5.74, 31.77], [-1.7, 8.2, 31.77], [-2.04, 10.35, 31.7], [-6.96, -2.78, 31.69], [-5.36, 4.4, 31.7], [-6.17, 7.35, 31.45], [-7.49, 2.3, 31.47], [-0.71, 2.3, 31.44], [-5.49, 1.45, 31.42], [-2.44, 0.99, 31.36], [-4.37, -1.44, 31.37], [-6.58, 1.68, 30.85], [-1.68, 1.8, 30.8], [-4.01, -2.5, 30.81], [-1.87, 2.14, 29.61], [-3.6, -2.5, 29.63], [-6.77, 1.31, 29.67], [-8.27, 5.17, 29.19], [-7.45, 4.22, 29.19], [-7.4, -6.01, 29.17], [-5.76, -4.58, 29.23], [-4.13, 0.3, 29.26], [-5.12, 5.78, 29.47], [-9.35, 2.14, 29.49], [-8.25, -3.34, 29.48], [-2.91, 7.2, 29.31], [-9.19, -0.49, 29.3], [-2.19, 5.15, 29.25], [-1.96, 6.38, 29.29], [-6.3, -1.54, 29.19], [-4.57, 3.17, 29.3], [-1.31, -0.71, 29.28], [-1.42, -1.01, 28.05], [-6.64, -1.25, 27.99], [-4.35, 3.22, 28.05], [-2.45, -0.72, 27.43], [-6.04, -0.33, 27.41], [-4.11, 2.18, 27.43], [-4.43, 4.34, 27.48], [-2.55, 9.35, 27.5], [-7.54, -1.94, 27.45]], "largest_force_eV_per_A": 0.182}, "notes_on_the_results": {"warnings": ["In the slab of SrN₂O₆, the elements' potentials have shifted from the bulk's by amounts that differ by 0.26 eV, and their mean places its edges."]}, "run_times": ["structure search with the learned potential PET-MAD and D3 (306 atoms): 1,316 s on 16 vCPUs (AMD EPYC).", "r²SCAN+rVV10 potentials and edges of a bulk crystal in our DFT code, 2 runs (3 to 36 atoms): 6 to 9 s each on 16 vCPUs (AMD EPYC).", "HSE06 band edges of a bulk crystal in our DFT code (3 atoms): 5 s on 16 vCPUs (AMD EPYC).", "HSE06 band edges of a bulk crystal in our DFT code (36 atoms): 16 s on 60 vCPUs (AMD EPYC).", "r²SCAN+rVV10 relaxation of a slab in our DFT code, 3 runs (126 to 306 atoms): 57 to 3,201 s each on 16 vCPUs (Intel Xeon).", "r²SCAN+rVV10 single point of a slab in our DFT code, 3 runs (126 to 306 atoms): 54 to 392 s each on 16 vCPUs (Intel Xeon)."]}